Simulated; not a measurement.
{"step": "Al(C2H5)2F* → Al(C2H5)F* + C2H5*", "face": "IrAl(110)", "method": "r²SCAN+rVV10 single points in two plane-wave PAW programs, our DFT code and VASP 6.6.1 (at 600 eV, mostly on its GW or hard potentials, with real-space projectors and from a rough start in RPBE), on a saddle and the minima on its two sides, as rev-vdW-DF2 made them from a learned potential's path. They share the slab of 64 atoms, the k-mesh and the smearing. Both values are without spin, so that they can be compared. rev-vdW-DF2 found no moment at the saddle, though r²SCAN may have a lower, magnetic state. The minima needn't be the lowest states of the reactants and products, and a star marks what is adsorbed. This tests the programs, and says nothing of the functional's own error.", "bonded": {"before": "Al to 2 Al and 2 Ir; C to 1 Ir; F to 1 Al", "top": "Al to 1 Al and 2 Ir; C to 1 Ir; F to 1 Al", "after": "Al to 1 Al and 1 Ir; C to 1 Ir; F to 1 Al"}, "top_above_the_minimum_before_it_eV": {"our DFT code": 0.103, "VASP": 0.107, "difference": "0.004 eV, 3.8% of their mean size"}, "top_above_the_minimum_after_it_eV": {"our DFT code": -0.01, "VASP": -0.015, "difference": "0.005 eV, of values near zero"}, "run_times": ["r²SCAN+rVV10 single point on a slab in our DFT code, with a search for lower electronic states, 3 runs (80 atoms): 178 to 390 s each on 16 vCPUs (AMD EPYC, Intel Xeon)."]}